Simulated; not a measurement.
{"material": "P4₂/n Hf₃Ge(110) on F-43m SiC(110)", "family": "metals on semiconductors and insulators", "design": {"substrate": "SiC", "film": "Hf3Ge", "fit": 1}, "method": "One abrupt interface between two stoichiometric slabs in vacuum, at 0 K, with the film strained to the substrate. Indices are on the axes of each space group's standard setting. Each crystal was relaxed beforehand in r²SCAN+rVV10 in VASP. The learned potential PET-MAD ranked its faces and endings, and with D3 chose the arrangement, and but for magnetic metals and some other magnets set the film's thinning and inner displacements and each slab's far face, which DFT holds as they are. r²SCAN+rVV10 in our DFT code (PAW, 480 eV, dipole correction) relaxed up to 6 Å on each side of the interface, and the same atoms of each slab alone, for up to three pairs of endings. The values are those of the pair with the highest work of separation less the cost of its two cuts, which is the potential's less what the bare slabs gain in DFT. Band edges are those of the unstrained bulk crystals in HSE06, plus any spin–orbit shift from r²SCAN in VASP, lined up by the atoms' potentials in each slab's middle, and followed to the interface along any field there.", "check_against_measurements": {"summary": "The barriers were compared with published measurements on 249 pairs, whatever face was measured and with a pair's two barriers related by its measured gap, and were 0.45 eV off for electrons and 0.53 for holes (root mean square), with the largest misses on wide gaps. Their differences between two substrates under one metal beat predicting none, though for electrons only narrowly without the gaps of over 5 eV, but those between two metals on one substrate didn't: they were 0.44 eV off against 0.38, though 70% of those measured at 0.2 eV or more had the right sign. The works were compared with those of 62 pairs, mostly from liquid drops on ceramics or glass and then raised by 28% (the median by which the solid metals' calculated surface energies exceed their liquids' measured surface tensions), and were 0.76 J/m² too high on average, most of all on nitrides, SiC and diamond, and their differences were worse than predicting none (1.04 against 0.54 J/m²). The dipole is unchecked. Where two metals' barriers were calculated to differ by 0.65 eV or more, the measured difference was typically a third of that, so a ranking of metals is the calculation's, and may not hold in real contacts. The 25 electron barriers that were calculated at 0.6 eV or less, with 1.5 eV or more for holes, were 0.5 eV too low on average. About a fifth of the library was added after this comparison: most of its magnets, ordered alloys and semimetals, every crystal of over 24 atoms, and those with Pr, Nd or a noble gas. Eleven electron barriers with those metals, seven of them Cr's, were then 0.77 eV off, or 0.43 without Cr on BN, which was 2.2 eV too low. Three more were stopped unfinished.", "properties": {"electron barrier": {"bar": "missed, with an error in a change of substrate of 0.63 eV, against a bar of 0.40 and 1.31 for predicting no change", "least_change_taken_as_resolved": "0.65 eV"}, "hole barrier": {"bar": "missed, with an error in a change of substrate of 0.80 eV, against a bar of 0.40 and 1.71 for predicting no change", "least_change_taken_as_resolved": "0.8 eV"}}, "failed": {"a barrier's change between two metals on one substrate": "an error of 0.44 eV, against a bar of 0.40 and 0.38 for predicting no change", "work of separation": "an error in a change of 1.04 J/m², against a bar of 0.45 and 0.54 for predicting no change"}}, "known_limit": "Against measurements of liquid metals on crystals with a gap, this method's works of separation did worse than predicting no change. They are those of ideal, clean faces, and can be many times the measured ones, above all on diamond, SiC and nitrides. Our DFT code often warns that a k-mesh, which is shifted off Γ, lacks the crystal's symmetry. For 107 bulk crystals with that warning, the HSE06 gaps were within 0.1 eV of VASP's. Its effect on the slabs is untested.", "warnings": ["Only those faces of Hf₃Ge that have small cells were tried, so it may have one of lower energy.", "Nothing tests how far the two crystals would react in time, or whether this interface could be grown. Other faces, endings or oxygen contents can give very different values."], "caution": "Some of these results are doubtful; see the notes after them.", "substrate": {"formula": "SiC", "space_group": "F-43m", "lattice_lengths_A": [4.35, 4.35, 4.35], "face": "(110)", "cells_in_the_ending": 1, "outer_planes_before_relaxing": "SiC, SiC at 1.5 Å", "on_the_relaxed_bare_face": "each element's outermost atom lies at a depth of 0.0 Å for C and 0.2 Å for Si", "hse06_gap_eV": 2.22, "r2scan_rvv10_gap_without_spin_orbit_coupling_eV": 1.68, "spin_orbit_coupling_included": false, "bare_ionisation_energy_eV": 6.71, "bare_electron_affinity_eV": 4.49}, "film": {"formula": "Hf3Ge", "space_group": "P4_2/n", "lattice_lengths_A": [10.888, 10.888, 5.394], "face": "(110)", "cells_in_the_ending": 1, "outer_planes_before_relaxing": "Hf₄, Hf₄ at 0.5 Å, Hf₂ at 1.7 Å, Ge₂ at 2.2 Å", "on_the_relaxed_bare_face": "each element's outermost atom lies at a depth of 0.0 Å for Hf and 2.3 Å for Ge", "note": "The lattice lengths are the unstrained crystal's, and the bare levels the strained film's.", "bare_work_function_eV": 3.9}, "fit": "1 cell of Hf₃Ge(110) on 6 of SiC(110), with [001] along [1-1-2], in 80.3 Å² and 208 atoms; the film is strained by −1.2% and −2.1% in the plane and +1.2% along its normal", "values": {"electron_barrier_eV": 0.5, "hole_barrier_eV": 1.72, "work_of_separation_J_per_m2": 4.1, "shortest_distance_across_A": 2.21, "interface_dipole_eV": -1.1}, "standard_errors": {}, "definitions": {"electron_barrier_eV": "The substrate's conduction edge less the Fermi level.", "hole_barrier_eV": "The Fermi level less the substrate's valence edge.", "work_of_separation_J_per_m2": "The energy to part the interface into two relaxed slabs, with the film still strained.", "shortest_distance_across_A": "The shortest distance between an atom of the substrate and one of the film.", "interface_dipole_eV": "How far joining raises the film's levels against the substrate's, from where a common vacuum level puts them."}, "search": ["the learned potential PET-MAD, with D3's dispersion, relaxed 48 placings of 3 pairs of endings, and has a work of separation of 4.23 J/m² for this one", "SiC ends, before relaxing and in one cell of its face, in SiC, SiC at 1.5 Å", "Hf₃Ge ends, before relaxing and in one cell of its face, in Hf₄, Hf₄ at 0.5 Å, Hf₂ at 1.7 Å, Ge₂ at 2.2 Å"], "other_endings": ["in the same DFT with Hf₃Ge ending in Hf₄, Hf₂Ge₂ at 0.5 Å, Ge₂ at 1.1 Å, Hf₂ at 1.6 Å, which ranks 0.60 J/m² behind: electron barrier 0.63 eV, hole barrier 1.60 eV, dipole −1.62 eV and work of separation 3.44 J/m², with a bare work function of 3.50 eV for Hf₃Ge and Ge–C nearest across (its joined cell's furthest atom, of Hf, moved 0.40 Å; less sure, for states deep in a bare slab's gap)", "in the same DFT with Hf₃Ge ending in Hf₂, Ge₂ at 0.5 Å, Hf₂Ge₂ at 1.1 Å, Hf₄ at 1.6 Å, which ranks 0.98 J/m² behind: electron barrier 0.36 eV, hole barrier 1.87 eV, dipole −1.22 eV and work of separation 3.13 J/m², with a bare work function of 3.63 eV for Hf₃Ge and Hf–C nearest across (its joined cell's furthest atom, of Hf, moved 0.66 Å; less sure, for states deep in a bare slab's gap)"], "bonding": "shortest distance across 2.21 Å (Hf–C, the film's atom first); contacts within 1.17 times their covalent radii and 0.7 Å of both atoms' shortest: Hf–C 14.9 per nm² at 2.21–2.93 Å, Hf–Si 16.2 per nm² at 2.45–3.24 Å", "structure": {"cell_A": [[3.076, 4.35, 0.0], [-12.305, 8.701, 0.0], [0.0, 0.0, 46.08]], "symbols": "Si C Si C Si C Si C Si C Si C Si C Si C Si C Si C Si C Si C Si C Si C Si C Si C Si C Si C Si C Si C Si C Si C Si C Si C Si C Si C Si C Si C Si C Si C Si C Si C Si C Si C Si C Si C Si C Si C Si C Si C Si C Si C Si C Si C Si C Si C Si C Si C Si C Si C Si C Si C Si C Si C Si C Si C Si C Si C Si C Si C Si C Si C Si C Si C Si C Si C Si C Si C Si C Si C Si C Si C Hf Hf Ge Ge Hf Hf Ge Ge Hf Hf Hf Hf Hf Hf Hf Hf Ge Ge Hf Hf Ge Ge Hf Hf Hf Hf Hf Hf Hf Hf Hf Hf Hf Hf Ge Ge Hf Hf Ge Ge Hf Hf Hf Hf Hf Hf Hf Hf Ge Ge Hf Hf Ge Ge Hf Hf Hf Hf Hf Hf Hf Hf Hf Hf", "substrate_atoms": 144, "positions_from_the_learned_potential_A": [[-7.69, 10.65, 6.97], [-9.23, 9.83, 6.73], [-9.23, 8.7, 8.2], [-10.77, 7.64, 8.24], [-7.69, 10.87, 9.81], [-9.23, 9.79, 9.78], [-9.23, 8.7, 11.32], [-10.77, 7.62, 11.33], [-7.69, 10.88, 12.86], [-9.23, 9.79, 12.86], [-9.23, 8.7, 14.4], [-10.77, 7.61, 14.4], [-7.69, 10.88, 15.94], [-9.23, 9.79, 15.94], [-9.23, 8.7, 17.47], [-10.77, 7.61, 17.47], [-7.69, 10.88, 19.01], [-9.23, 9.79, 19.01], [-9.22, 8.7, 20.53], [-10.77, 7.62, 20.54], [-7.67, 10.89, 22.08], [-9.19, 9.8, 22.05], [-9.07, 8.59, 23.51], [-10.73, 7.69, 23.56], [-4.62, 6.3, 6.97], [-6.15, 5.48, 6.73], [-6.15, 4.35, 8.2], [-4.62, 7.64, 8.24], [-4.62, 6.52, 9.81], [-6.15, 5.43, 9.78], [-6.15, 4.35, 11.32], [-4.62, 7.62, 11.33], [-4.61, 6.53, 12.86], [-6.15, 5.44, 12.86], [-6.15, 4.35, 14.4], [-4.61, 7.61, 14.4], [-4.61, 6.53, 15.94], [-6.15, 5.44, 15.94], [-6.15, 4.35, 17.47], [-4.61, 7.61, 17.47], [-4.62, 6.53, 19.0], [-6.15, 5.44, 18.99], [-3.07, 8.69, 20.5], [-4.62, 7.62, 20.54], [-4.63, 6.56, 22.09], [-6.15, 5.44, 22.0], [-6.19, 4.4, 23.53], [-4.6, 7.55, 23.71], [-7.69, 6.3, 6.97], [-6.15, 9.83, 6.73], [-6.15, 8.7, 8.2], [-7.69, 7.64, 8.24], [-7.69, 6.52, 9.81], [-6.15, 9.79, 9.78], [-6.15, 8.7, 11.32], [-7.69, 7.62, 11.33], [-7.69, 6.53, 12.86], [-6.15, 9.79, 12.86], [-6.15, 8.7, 14.4], [-7.69, 7.61, 14.4], [-7.69, 6.53, 15.94], [-6.15, 9.79, 15.94], [-6.15, 8.7, 17.47], [-7.69, 7.61, 17.47], [-7.7, 6.51, 19.01], [-6.16, 9.78, 19.01], [-6.18, 8.67, 20.54], [-7.71, 7.58, 20.57], [-7.72, 6.44, 22.1], [-6.19, 9.72, 22.09], [-6.25, 8.54, 23.61], [-7.69, 7.38, 23.68], [-1.54, 6.3, 6.97], [-3.08, 5.48, 6.73], [-3.08, 4.35, 8.2], [-4.62, 3.29, 8.24], [-1.54, 6.52, 9.81], [-3.08, 5.43, 9.78], [-3.08, 4.35, 11.32], [-4.62, 3.27, 11.33], [-1.54, 6.53, 12.86], [-3.08, 5.44, 12.86], [-3.08, 4.35, 14.4], [-1.54, 7.61, 14.4], [-1.54, 6.53, 15.94], [-3.08, 5.44, 15.94], [-3.08, 4.35, 17.47], [-1.54, 7.61, 17.47], [-1.52, 6.53, 19.0], [-3.07, 5.46, 18.98], [-3.06, 4.38, 20.5], [-4.59, 3.28, 20.53], [-1.49, 6.58, 22.09], [-3.06, 5.54, 21.97], [-3.06, 4.45, 23.41], [-4.57, 3.36, 23.59], [-10.77, 10.65, 6.97], [-0.0, 1.13, 6.73], [-0.0, 0.0, 8.2], [1.54, 3.29, 8.24], [-10.77, 10.87, 9.81], [-0.0, 1.08, 9.78], [-0.0, 0.0, 11.32], [1.54, 3.27, 11.33], [-10.77, 10.88, 12.86], [0.0, 1.09, 12.86], [-12.3, 8.7, 14.4], [1.54, 3.26, 14.4], [-10.77, 10.88, 15.94], [0.0, 1.09, 15.94], [-9.23, 13.05, 17.47], [1.54, 3.26, 17.47], [1.54, 2.18, 19.02], [-0.0, 1.09, 19.0], [3.07, 4.35, 20.52], [1.54, 3.26, 20.58], [-10.76, 10.86, 22.12], [-0.03, 1.12, 22.03], [-9.24, 13.02, 23.47], [1.52, 3.16, 23.69], [-1.54, 1.95, 6.97], [-0.0, 5.48, 6.73], [-0.0, 4.35, 8.2], [-1.54, 3.29, 8.24], [-1.54, 2.17, 9.81], [-0.0, 5.43, 9.78], [-0.0, 4.35, 11.32], [-1.54, 3.27, 11.33], [-1.54, 2.18, 12.86], [0.0, 5.44, 12.86], [0.0, 4.35, 14.4], [-1.54, 3.26, 14.4], [-1.54, 2.18, 15.94], [0.0, 5.44, 15.94], [0.0, 4.35, 17.47], [-1.54, 3.26, 17.47], [-1.53, 2.18, 19.02], [0.01, 5.43, 19.04], [0.01, 4.35, 20.59], [-1.54, 3.28, 20.58], [-1.55, 2.21, 22.15], [0.01, 5.45, 22.17], [-0.0, 4.38, 23.77], [-1.57, 3.3, 23.7], [-0.05, 5.19, 39.35], [-7.65, 7.49, 39.35], [1.05, 2.76, 39.11], [-4.99, 7.27, 39.11], [-0.19, 0.41, 38.46], [-6.27, 4.87, 38.46], [-4.12, 3.23, 38.5], [-10.23, 7.64, 38.49], [-3.02, 5.75, 38.07], [-9.16, 10.11, 38.06], [-1.51, 3.08, 37.84], [-6.14, 9.57, 37.84], [-0.39, 5.55, 36.39], [-8.1, 7.7, 36.39], [1.17, 2.98, 36.27], [-5.15, 7.09, 36.27], [-0.8, 1.16, 35.86], [-7.17, 5.2, 35.86], [-4.76, 3.93, 35.86], [-11.11, 8.01, 35.85], [-2.91, 5.93, 35.25], [-9.29, 9.96, 35.25], [-1.77, 3.44, 34.68], [-6.56, 9.72, 34.68], [0.74, 1.51, 33.52], [-3.91, 7.99, 33.52], [1.07, 4.66, 33.45], [-6.78, 6.62, 33.45], [-9.11, 8.28, 33.05], [-1.27, 6.31, 33.04], [-8.78, 11.43, 32.98], [-4.13, 4.95, 32.98], [-6.28, 9.52, 31.79], [-1.5, 3.22, 31.79], [-5.14, 7.02, 31.27], [1.23, 2.99, 31.27], [-6.37, 4.67, 30.65], [-0.03, 0.57, 30.66], [-10.32, 7.44, 30.62], [-3.96, 3.38, 30.62], [-9.22, 9.98, 30.26], [-2.9, 5.86, 30.26], [-7.65, 7.41, 30.08], [0.03, 5.22, 30.17], [-6.52, 9.88, 28.46], [-1.97, 3.27, 28.62], [-4.93, 7.37, 28.45], [1.01, 2.71, 28.5], [-6.92, 5.63, 28.03], [-0.99, 0.83, 28.12], [-10.86, 8.22, 28.07], [-5.02, 3.59, 28.03], [-9.05, 10.21, 27.48], [-3.16, 5.51, 27.57], [-7.8, 7.82, 26.2], [-0.4, 5.23, 26.96], [-5.33, 5.92, 25.62], [2.11, 3.69, 25.82], [-4.85, 8.99, 25.75], [-0.63, 2.34, 25.68], [-3.13, 3.59, 25.71], [-7.39, 10.76, 25.4], [-2.66, 6.74, 25.23], [-10.54, 9.48, 25.39]], "relaxed_positions_A": [[-7.69, 10.65, 6.97], [-9.23, 9.83, 6.73], [-9.23, 8.7, 8.2], [-10.77, 7.64, 8.24], [-7.69, 10.87, 9.81], [-9.23, 9.79, 9.78], [-9.23, 8.7, 11.32], [-10.77, 7.62, 11.33], [-7.69, 10.88, 12.86], [-9.23, 9.79, 12.86], [-9.23, 8.7, 14.4], [-10.77, 7.61, 14.4], [-7.69, 10.88, 15.94], [-9.23, 9.79, 15.94], [-9.23, 8.7, 17.47], [-10.77, 7.61, 17.47], [-7.69, 10.88, 19.01], [-9.23, 9.79, 19.01], [-9.22, 8.71, 20.54], [-10.76, 7.63, 20.55], [-7.67, 10.91, 22.1], [-9.18, 9.81, 22.07], [-9.06, 8.59, 23.51], [-10.72, 7.7, 23.6], [-4.62, 6.3, 6.97], [-6.15, 5.48, 6.73], [-6.15, 4.35, 8.2], [-4.62, 7.64, 8.24], [-4.62, 6.52, 9.81], [-6.15, 5.43, 9.78], [-6.15, 4.35, 11.32], [-4.62, 7.62, 11.33], [-4.61, 6.53, 12.86], [-6.15, 5.44, 12.86], [-6.15, 4.35, 14.4], [-4.61, 7.61, 14.4], [-4.61, 6.53, 15.94], [-6.15, 5.44, 15.94], [-6.15, 4.35, 17.47], [-4.61, 7.61, 17.47], [-4.62, 6.53, 19.01], [-6.15, 5.44, 19.0], [-3.07, 8.69, 20.52], [-4.62, 7.62, 20.56], [-4.63, 6.56, 22.11], [-6.15, 5.45, 22.02], [-6.16, 4.46, 23.59], [-4.58, 7.55, 23.76], [-7.69, 6.3, 6.97], [-6.15, 9.83, 6.73], [-6.15, 8.7, 8.2], [-7.69, 7.64, 8.24], [-7.69, 6.52, 9.81], [-6.15, 9.79, 9.78], [-6.15, 8.7, 11.32], [-7.69, 7.62, 11.33], [-7.69, 6.53, 12.86], [-6.15, 9.79, 12.86], [-6.15, 8.7, 14.4], [-7.69, 7.61, 14.4], [-7.69, 6.53, 15.94], [-6.15, 9.79, 15.94], [-6.15, 8.7, 17.47], [-7.69, 7.61, 17.47], [-7.7, 6.52, 19.02], [-6.16, 9.78, 19.01], [-6.17, 8.68, 20.55], [-7.7, 7.59, 20.57], [-7.7, 6.46, 22.11], [-6.17, 9.74, 22.1], [-6.22, 8.58, 23.62], [-7.66, 7.42, 23.69], [-1.54, 6.3, 6.97], [-3.08, 5.48, 6.73], [-3.08, 4.35, 8.2], [-4.62, 3.29, 8.24], [-1.54, 6.52, 9.81], [-3.08, 5.43, 9.78], [-3.08, 4.35, 11.32], [-4.62, 3.27, 11.33], [-1.54, 6.53, 12.86], [-3.08, 5.44, 12.86], [-3.08, 4.35, 14.4], [-1.54, 7.61, 14.4], [-1.54, 6.53, 15.94], [-3.08, 5.44, 15.94], [-3.08, 4.35, 17.47], [-1.54, 7.61, 17.47], [-1.52, 6.53, 19.01], [-3.07, 5.45, 18.99], [-3.06, 4.37, 20.51], [-4.59, 3.28, 20.54], [-1.5, 6.57, 22.1], [-3.06, 5.53, 21.99], [-3.04, 4.44, 23.43], [-4.57, 3.34, 23.61], [-10.77, 10.65, 6.97], [-0.0, 1.13, 6.73], [-0.0, 0.0, 8.2], [1.54, 3.29, 8.24], [-10.77, 10.87, 9.81], [-0.0, 1.08, 9.78], [-0.0, 0.0, 11.32], [1.54, 3.27, 11.33], [-10.77, 10.88, 12.86], [0.0, 1.09, 12.86], [-12.3, 8.7, 14.4], [1.54, 3.26, 14.4], [-10.77, 10.88, 15.94], [0.0, 1.09, 15.94], [-9.23, 13.05, 17.47], [1.54, 3.26, 17.47], [1.54, 2.18, 19.02], [-0.0, 1.09, 19.01], [3.07, 4.35, 20.53], [1.54, 3.25, 20.58], [-10.76, 10.85, 22.13], [-0.03, 1.11, 22.04], [-9.24, 13.02, 23.49], [1.53, 3.15, 23.71], [-1.54, 1.95, 6.97], [-0.0, 5.48, 6.73], [-0.0, 4.35, 8.2], [-1.54, 3.29, 8.24], [-1.54, 2.17, 9.81], [-0.0, 5.43, 9.78], [-0.0, 4.35, 11.32], [-1.54, 3.27, 11.33], [-1.54, 2.18, 12.86], [0.0, 5.44, 12.86], [0.0, 4.35, 14.4], [-1.54, 3.26, 14.4], [-1.54, 2.18, 15.94], [0.0, 5.44, 15.94], [0.0, 4.35, 17.47], [-1.54, 3.26, 17.47], [-1.54, 2.18, 19.03], [0.01, 5.43, 19.04], [0.01, 4.35, 20.62], [-1.54, 3.27, 20.59], [-1.55, 2.2, 22.17], [0.01, 5.44, 22.2], [-0.02, 4.39, 23.84], [-1.56, 3.27, 23.73], [-0.08, 5.18, 39.37], [-7.69, 7.48, 39.38], [1.01, 2.75, 39.14], [-5.03, 7.26, 39.14], [-0.23, 0.4, 38.48], [-6.3, 4.86, 38.48], [-4.16, 3.22, 38.53], [-10.26, 7.63, 38.52], [-3.06, 5.74, 38.09], [-9.2, 10.1, 38.09], [-1.54, 3.06, 37.86], [-6.17, 9.56, 37.87], [-0.42, 5.54, 36.41], [-8.13, 7.69, 36.41], [1.14, 2.97, 36.29], [-5.19, 7.08, 36.3], [-0.84, 1.15, 35.88], [-7.2, 5.19, 35.88], [-4.8, 3.92, 35.88], [-11.14, 8.0, 35.88], [-2.95, 5.92, 35.28], [-9.33, 9.95, 35.27], [-1.81, 3.42, 34.71], [-6.6, 9.71, 34.71], [0.7, 1.5, 33.55], [-3.94, 7.98, 33.55], [1.03, 4.65, 33.47], [-6.81, 6.61, 33.48], [-9.15, 8.27, 33.07], [-1.3, 6.3, 33.07], [-8.81, 11.42, 33.0], [-4.16, 4.94, 33.0], [-6.31, 9.51, 31.82], [-1.53, 3.21, 31.82], [-5.17, 7.01, 31.29], [1.2, 2.98, 31.29], [-6.4, 4.66, 30.68], [-0.06, 0.56, 30.68], [-10.35, 7.43, 30.65], [-4.0, 3.37, 30.65], [-9.25, 9.96, 30.29], [-2.94, 5.85, 30.28], [-7.67, 7.39, 30.12], [0.0, 5.22, 30.18], [-6.56, 9.86, 28.5], [-1.98, 3.26, 28.65], [-4.97, 7.35, 28.5], [0.99, 2.71, 28.51], [-6.97, 5.64, 28.07], [-1.02, 0.83, 28.13], [-10.89, 8.23, 28.05], [-5.04, 3.59, 28.01], [-9.07, 10.21, 27.5], [-3.17, 5.5, 27.57], [-7.81, 7.82, 26.13], [-0.41, 5.21, 26.95], [-5.36, 5.93, 25.69], [2.09, 3.67, 25.83], [-4.84, 8.91, 25.79], [-0.6, 2.33, 25.71], [-3.13, 3.54, 25.71], [-7.37, 10.79, 25.47], [-2.68, 6.67, 25.17], [-10.53, 9.46, 25.39]], "largest_force_eV_per_A": 0.061}, "notes_on_the_results": {"warnings": ["Alone, the slab of SiC has states deep in its gap, as a face that isn't fully reconstructed does. Its bare levels, the dipole and the work may therefore be far from a real surface's, and so may the line-up where the crystals hardly bond."]}, "run_times": ["structure search with the learned potential PET-MAD and D3 (208 atoms): 519 s on 16 vCPUs (Intel Xeon).", "r²SCAN+rVV10 potentials and edges of a bulk crystal in our DFT code (2 atoms): 6 s on 16 vCPUs (Intel Xeon).", "HSE06 band edges of a bulk crystal in our DFT code (2 atoms): 8 s on 16 vCPUs (Intel Xeon).", "r²SCAN+rVV10 relaxation of a slab in our DFT code, 7 runs (64 to 208 atoms): 113 to 1,171 s each on 16 vCPUs (AMD EPYC, Intel Xeon).", "r²SCAN+rVV10 single point of a slab in our DFT code, 7 runs (64 to 208 atoms): 70 to 479 s each on 16 vCPUs (AMD EPYC, Intel Xeon)."]}